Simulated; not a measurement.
{"series": "Ordered monolayers: R–COOH → RCOO* + ½ H₂; bare Ti(0001); 4.49 molecules per nm²", "what_changes": "the tail", "about": "These values are gathered from the members' own records, and the series may have further members that aren't given here. A pair of members is compared in the methods that have both. The methods disagree on it if two put it in opposite orders, each by more than any stated margin, and it's otherwise too close to tell if one is within that margin. Signs are counted likewise. A percentage is null where the mean size is within the margin. Agreement between methods doesn't show that they're right.", "quantities": [{"quantity": "the energy of the equation, per molecule, in eV", "methods_and_checks": ["Plane-wave PAW DFT in VASP 6.6.1, at 0 K with no vibrations. rev-vdW-DF2 relaxed the structures, and r²SCAN+rVV10, optB88-vdW and BEEF-vdW are single points on those. These calculations missed our marks against measured monolayers, as their changes of work function are off by 69 to 87%, mostly too negative, and their energies are unchecked. A second, harder search of 55 random layers found a packing over 0.1 eV lower for 3 of them, by up to 0.3 eV (16%). It moved their changes of work function, which depend strongly on the packing, by about 0.14 eV (12%) on average, and by up to 1.6 eV."], "members": [{"member": "R = butyl", "note": "A carboxylate has bent over, and binds through its carbon too, with two single C–O bonds. Its dipole is unlike the upright form's. A run with spin in rev-vdW-DF2, on the relaxations' k-points, kept 2.1 μB a cell, which the values leave out.", "rev-vdW-DF2": -5.15, "r²SCAN+rVV10": -5.63, "optB88-vdW": -5.39, "BEEF-vdW": -4.53}, {"member": "R = phenyl", "note": "A carboxylate has bent over, and binds through its carbon too, with two single C–O bonds. Its dipole is unlike the upright form's. A run with spin in rev-vdW-DF2, on the relaxations' k-points, kept 3.5 μB a cell, which the values leave out.", "rev-vdW-DF2": -5.19, "r²SCAN+rVV10": -5.69, "optB88-vdW": -5.43, "BEEF-vdW": -4.54}, {"member": "R = octyl", "note": "A carboxylate has bent over, and binds through its carbon too, with two single C–O bonds. Its dipole is unlike the upright form's. A run with spin in rev-vdW-DF2, on the relaxations' k-points, kept 2.1 μB a cell, which the values leave out.", "rev-vdW-DF2": -5.49, "r²SCAN+rVV10": -5.98, "optB88-vdW": -5.87, "BEEF-vdW": -4.79}, {"member": "R = dodecyl", "note": "A carboxylate has bent over, and binds through its carbon too, with two single C–O bonds. Its dipole is unlike the upright form's. A run with spin in rev-vdW-DF2, on the relaxations' k-points, kept 2.1 μB a cell, which the values leave out.", "rev-vdW-DF2": -5.83, "r²SCAN+rVV10": -6.33, "optB88-vdW": -6.35, "BEEF-vdW": -5.03}, {"member": "R = octadecyl", "note": "A carboxylate has bent over, and binds through its carbon too, with two single C–O bonds. Its dipole is unlike the upright form's. A run with spin in rev-vdW-DF2, on the relaxations' k-points, kept 2.1 μB a cell, which the values leave out.", "rev-vdW-DF2": -6.36, "r²SCAN+rVV10": -6.87, "optB88-vdW": -7.1, "BEEF-vdW": -5.42}], "agreement": {"margin": 0.1, "all methods": {"on_each_member's_sign": {"agree": 5, "disagree": 0}, "on_each_pair's_order": {"agree": 9, "disagree": 0, "too_close_to_tell": 1}}, "r²SCAN+rVV10 against rev-vdW-DF2": {"on_each_member's_sign": {"agree": 5, "disagree": 0}, "on_each_pair's_order": {"agree": 9, "disagree": 0, "too_close_to_tell": 1}, "mean_difference": -0.496, "mean_absolute_difference_as_percent_of_the_mean_size": 8.9, "mean_absolute_difference_in_changes_between_members_as_percent_of_their_mean_size": 2.3}, "optB88-vdW against rev-vdW-DF2": {"on_each_member's_sign": {"agree": 5, "disagree": 0}, "on_each_pair's_order": {"agree": 9, "disagree": 0, "too_close_to_tell": 1}, "mean_difference": -0.424, "mean_absolute_difference_as_percent_of_the_mean_size": 7.6, "mean_absolute_difference_in_changes_between_members_as_percent_of_their_mean_size": 41.8}, "BEEF-vdW against rev-vdW-DF2": {"on_each_member's_sign": {"agree": 5, "disagree": 0}, "on_each_pair's_order": {"agree": 9, "disagree": 0, "too_close_to_tell": 1}, "mean_difference": 0.742, "mean_absolute_difference_as_percent_of_the_mean_size": 13.2, "mean_absolute_difference_in_changes_between_members_as_percent_of_their_mean_size": 25.8}}}, {"quantity": "the change of work function, in eV", "methods_and_checks": ["Plane-wave PAW DFT in VASP 6.6.1, at 0 K with no vibrations. rev-vdW-DF2 relaxed the structures, and r²SCAN+rVV10, optB88-vdW and BEEF-vdW are single points on those. These calculations missed our marks against measured monolayers, as their changes of work function are off by 69 to 87%, mostly too negative, and their energies are unchecked. A second, harder search of 55 random layers found a packing over 0.1 eV lower for 3 of them, by up to 0.3 eV (16%). It moved their changes of work function, which depend strongly on the packing, by about 0.14 eV (12%) on average, and by up to 1.6 eV."], "members": [{"member": "R = butyl", "note": "A carboxylate has bent over, and binds through its carbon too, with two single C–O bonds. Its dipole is unlike the upright form's. A run with spin in rev-vdW-DF2, on the relaxations' k-points, kept 2.1 μB a cell, which the values leave out.", "rev-vdW-DF2": -1.45, "r²SCAN+rVV10": -1.7, "optB88-vdW": -1.38, "BEEF-vdW": -1.29}, {"member": "R = phenyl", "note": "A carboxylate has bent over, and binds through its carbon too, with two single C–O bonds. Its dipole is unlike the upright form's. A run with spin in rev-vdW-DF2, on the relaxations' k-points, kept 3.5 μB a cell, which the values leave out.", "rev-vdW-DF2": -1.33, "r²SCAN+rVV10": -1.58, "optB88-vdW": -1.27, "BEEF-vdW": -1.17}, {"member": "R = octyl", "note": "A carboxylate has bent over, and binds through its carbon too, with two single C–O bonds. Its dipole is unlike the upright form's. A run with spin in rev-vdW-DF2, on the relaxations' k-points, kept 2.1 μB a cell, which the values leave out.", "rev-vdW-DF2": -1.45, "r²SCAN+rVV10": -1.7, "optB88-vdW": -1.38, "BEEF-vdW": -1.31}, {"member": "R = dodecyl", "note": "A carboxylate has bent over, and binds through its carbon too, with two single C–O bonds. Its dipole is unlike the upright form's. A run with spin in rev-vdW-DF2, on the relaxations' k-points, kept 2.1 μB a cell, which the values leave out.", "rev-vdW-DF2": -1.44, "r²SCAN+rVV10": -1.7, "optB88-vdW": -1.39, "BEEF-vdW": -1.3}, {"member": "R = octadecyl", "note": "A carboxylate has bent over, and binds through its carbon too, with two single C–O bonds. Its dipole is unlike the upright form's. A run with spin in rev-vdW-DF2, on the relaxations' k-points, kept 2.1 μB a cell, which the values leave out.", "rev-vdW-DF2": -1.46, "r²SCAN+rVV10": -1.72, "optB88-vdW": -1.39, "BEEF-vdW": -1.31}], "agreement": {"margin": 0.3, "all methods": {"on_each_member's_sign": {"agree": 5, "disagree": 0}, "on_each_pair's_order": {"agree": 0, "disagree": 0, "too_close_to_tell": 10}}, "r²SCAN+rVV10 against rev-vdW-DF2": {"on_each_member's_sign": {"agree": 5, "disagree": 0}, "on_each_pair's_order": {"agree": 0, "disagree": 0, "too_close_to_tell": 10}, "mean_difference": -0.254, "mean_absolute_difference_as_percent_of_the_mean_size": 17.8, "mean_absolute_difference_in_changes_between_members_as_percent_of_their_mean_size": null}, "optB88-vdW against rev-vdW-DF2": {"on_each_member's_sign": {"agree": 5, "disagree": 0}, "on_each_pair's_order": {"agree": 0, "disagree": 0, "too_close_to_tell": 10}, "mean_difference": 0.064, "mean_absolute_difference_as_percent_of_the_mean_size": 4.5, "mean_absolute_difference_in_changes_between_members_as_percent_of_their_mean_size": null}, "BEEF-vdW against rev-vdW-DF2": {"on_each_member's_sign": {"agree": 5, "disagree": 0}, "on_each_pair's_order": {"agree": 0, "disagree": 0, "too_close_to_tell": 10}, "mean_difference": 0.15, "mean_absolute_difference_as_percent_of_the_mean_size": 10.5, "mean_absolute_difference_in_changes_between_members_as_percent_of_their_mean_size": null}}}]}